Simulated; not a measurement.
{"material": "C2/c SrGeO₃(10-1) on P4₂/mnm MgH₂(110)", "family": "junctions of semiconductors and insulators", "design": {"substrate": "MgH2", "film": "SrGeO3", "fit": 1}, "method": "One abrupt interface between two stoichiometric slabs in vacuum, at 0 K, with the film strained to the substrate. Indices are on the axes of each space group's standard setting. Each crystal was relaxed beforehand in r²SCAN+rVV10 in VASP. The learned potential PET-MAD ranked its faces and endings, and with D3 chose the arrangement, and but for magnetic metals and some other magnets set the film's thinning and inner displacements and each slab's far face, which DFT holds as they are. r²SCAN+rVV10 in our DFT code (PAW, 480 eV, dipole correction) relaxed up to 6 Å on each side of the interface, and the same atoms of each slab alone, for up to three pairs of endings. The values are those of the pair with the highest work of separation less the cost of its two cuts, which is the potential's less what the bare slabs gain in DFT. Band edges are those of the unstrained bulk crystals in HSE06, plus any spin–orbit shift from r²SCAN in VASP, lined up by the atoms' potentials in each slab's middle, and followed to the interface along any field there.", "check_against_measurements": {"summary": "The valence offsets were compared with published measurements on 103 pairs, whatever face was measured, and the conduction offsets on 40, many of them derived from measured gaps. They were 0.91 and 0.93 eV off (root mean square). Half of the valence offsets were within 0.38 eV, but 19 missed by over 1 eV, and the worst by 3.9 eV. Sorted afterwards, those with a face that is said to be made neutral by a partly filled plane, or with a warning of a field, did no better than predicting no change, and those with a gap of over 6 eV were about 1.2 eV off. The work and the dipole are unchecked. About a fifth of the library was added after this comparison: most of its magnets, ordered alloys and semimetals, every crystal of over 24 atoms, and those with Pr, Nd or a noble gas.", "properties": {"valence offset": {"bar": "missed, with a mean error in a change of 0.92 eV, against a bar of 0.35 and 1.76 for predicting no change", "least_change_taken_as_resolved": "0.95 eV"}, "conduction offset": {"bar": "missed, with a mean error in a change of 0.70 eV, against a bar of 0.35 and 1.42 for predicting no change", "least_change_taken_as_resolved": "0.95 eV"}}}, "warnings": ["Only those faces of SrGeO₃ that have small cells were tried, so it may have one of lower energy.", "Nothing tests how far the two crystals would react in time, or whether this interface could be grown. Other faces, endings or oxygen contents can give very different values."], "caution": "Some of these results are doubtful; see the notes after them.", "substrate": {"formula": "MgH2", "space_group": "P4_2/mnm", "lattice_lengths_A": [4.468, 4.468, 2.988], "face": "(110)", "cells_in_the_ending": 1, "outer_planes_before_relaxing": "H, Mg₂H₂ at 1.2 Å, H at 2.5 Å", "on_the_relaxed_bare_face": "each element's outermost atom lies at a depth of 0.0 Å for H and 1.1 Å for Mg", "hse06_gap_eV": 4.88, "r2scan_rvv10_gap_without_spin_orbit_coupling_eV": 4.37, "spin_orbit_coupling_included": false, "bare_ionisation_energy_eV": 7.17, "bare_electron_affinity_eV": 2.29}, "film": {"formula": "SrGeO3", "space_group": "C2/c", "lattice_lengths_A": [12.496, 7.228, 11.258], "face": "(10-1)", "cells_in_the_ending": 1, "outer_planes_before_relaxing": "O₂, Sr₂Ge₂ at 1.3 Å, O₄ at 1.7 Å, O₂ at 1.9 Å", "on_the_relaxed_bare_face": "each element's outermost atom lies at a depth of 0.0 Å for O, 1.1 Å for Sr and 1.3 Å for Ge", "note": "The lattice lengths are the unstrained crystal's, and the bare levels the strained film's.", "hse06_gap_eV": 5.27, "r2scan_rvv10_gap_without_spin_orbit_coupling_eV": 4.02, "spin_orbit_coupling_included": true, "bare_ionisation_energy_eV": 8.03, "bare_electron_affinity_eV": 2.76}, "fit": "1 cell of SrGeO₃(10-1) on 5 of MgH₂(110), with [010] along [1-11], in 94.4 Å² and 300 atoms; the film is strained by +1.4% and −4.3% in the plane and +1.6% along its normal", "values": {"valence_offset_eV": -2.03, "conduction_offset_eV": -1.65, "work_of_separation_J_per_m2": 0.77, "shortest_distance_across_A": 2.0, "interface_dipole_eV": -1.17, "alignment": "staggered (type II), with the lower conduction edge in SrGeO₃ and the higher valence edge in MgH₂"}, "standard_errors": {}, "definitions": {"valence_offset_eV": "The film's valence edge less the substrate's.", "conduction_offset_eV": "The film's conduction edge less the substrate's.", "work_of_separation_J_per_m2": "The energy to part the interface into two relaxed slabs, with the film still strained.", "shortest_distance_across_A": "The shortest distance between an atom of the substrate and one of the film.", "interface_dipole_eV": "How far joining raises the film's levels against the substrate's, from where a common vacuum level puts them."}, "search": ["the learned potential PET-MAD, with D3's dispersion, relaxed 32 placings, and has a work of separation of 0.90 J/m² for this one", "MgH₂ ends, before relaxing and in one cell of its face, in H, Mg₂H₂ at 1.2 Å, H at 2.5 Å", "SrGeO₃ ends, before relaxing and in one cell of its face, in O₂, Sr₂Ge₂ at 1.3 Å, O₄ at 1.7 Å, O₂ at 1.9 Å"], "other_endings": [], "bonding": "shortest distance across 2.00 Å (O–Mg, the film's atom first); contacts within 1.17 times their covalent radii and 0.7 Å of both atoms' shortest: O–Mg 4.2 per nm² at 2.00–2.32 Å, Sr–H 3.2 per nm² at 2.24–2.54 Å", "structure": {"cell_A": [[2.988, 6.318, 0.0], [-11.951, 6.318, 0.0], [0.0, 0.0, 53.76]], "symbols": "H Mg Mg H H H H Mg Mg H H H H Mg Mg H H H H Mg Mg H H H H Mg Mg H H H H Mg Mg H H H H Mg Mg H H H H Mg Mg H H H H Mg Mg H H H H Mg Mg H H H H Mg Mg H H H H Mg Mg H H H H Mg Mg H H H H Mg Mg H H H H Mg Mg H H H H Mg Mg H H H H Mg Mg H H H H Mg Mg H H H H Mg Mg H H H H Mg Mg H H H H Mg Mg H H H H Mg Mg H H H H Mg Mg H H H H Mg Mg H H H H Mg Mg H H H H Mg Mg H H H H Mg Mg H H H H Mg Mg H H H H Mg Mg H H H H Mg Mg H H H O O Sr Sr Ge Ge O O O O O O Sr Sr Ge Ge O O O O O O O O Ge Ge Sr Sr O O O O Sr Sr Ge Ge O O O O O O Sr Sr Ge Ge O O O O O O O O Ge Ge Sr Sr O O O O Sr Sr Ge Ge O O O O O O Sr Sr Ge Ge O O O O O O O O Ge Ge Sr Sr O O O O Sr Sr Ge Ge O O O O O O Sr Sr Ge Ge O O O O O O O O Ge Ge Sr Sr O O", "substrate_atoms": 180, "positions_from_the_learned_potential_A": [[-8.95, 6.31, 7.3], [-8.96, 9.47, 8.76], [-7.46, 6.31, 8.4], [-7.47, 8.28, 8.54], [-7.47, 10.65, 8.52], [-8.96, 6.31, 9.82], [-8.96, 9.48, 10.61], [-8.96, 6.31, 11.73], [-7.47, 9.47, 11.84], [-7.47, 11.39, 11.81], [-7.47, 7.56, 11.8], [-8.96, 9.48, 13.02], [-8.96, 6.32, 13.71], [-8.96, 9.48, 14.94], [-7.47, 6.32, 14.94], [-7.47, 8.24, 14.94], [-7.47, 10.71, 14.94], [-8.96, 6.32, 16.18], [-8.96, 9.48, 16.87], [-8.96, 6.32, 18.1], [-7.47, 9.48, 18.1], [-7.47, 11.4, 18.1], [-7.47, 7.55, 18.1], [-8.96, 9.48, 19.34], [-8.96, 6.32, 20.03], [-8.96, 9.49, 21.34], [-7.43, 6.3, 21.19], [-7.48, 8.23, 21.28], [-7.47, 10.72, 21.21], [-8.91, 6.13, 22.29], [-8.94, 9.6, 23.23], [-8.96, 6.32, 24.04], [-7.52, 9.58, 24.51], [-7.43, 11.51, 24.51], [-7.59, 7.52, 24.66], [-8.97, 9.35, 25.74], [-5.96, 6.31, 7.3], [-5.97, 9.47, 8.76], [-4.47, 6.31, 8.4], [-4.48, 8.28, 8.54], [-7.47, 4.33, 8.52], [-5.97, 6.31, 9.82], [-5.97, 9.48, 10.61], [-5.97, 6.31, 11.73], [-4.48, 9.47, 11.84], [-7.47, 5.07, 11.81], [-4.48, 7.56, 11.8], [-5.98, 9.48, 13.02], [-5.98, 6.32, 13.71], [-5.98, 9.48, 14.94], [-4.48, 6.32, 14.94], [-4.48, 8.24, 14.94], [-7.47, 4.39, 14.94], [-5.98, 6.32, 16.18], [-5.98, 9.48, 16.87], [-5.98, 6.32, 18.1], [-4.48, 9.48, 18.1], [-7.47, 5.08, 18.1], [-4.48, 7.55, 18.1], [-5.98, 9.48, 19.34], [-5.98, 6.32, 20.03], [-5.98, 9.48, 21.31], [-4.5, 6.31, 21.37], [-4.52, 8.22, 21.25], [-7.47, 4.37, 21.19], [-6.07, 6.33, 22.59], [-5.99, 9.54, 23.27], [-5.95, 6.26, 24.69], [-4.53, 9.47, 24.67], [-7.58, 5.14, 24.62], [-4.49, 7.55, 24.5], [-6.1, 9.51, 25.85], [-2.98, 6.31, 7.3], [-2.98, 9.47, 8.76], [-1.48, 6.31, 8.4], [-1.49, 8.28, 8.54], [-4.48, 4.33, 8.52], [-2.99, 6.31, 9.82], [-2.99, 9.48, 10.61], [-2.99, 6.31, 11.73], [-4.48, 3.15, 11.84], [-4.48, 5.07, 11.81], [-1.49, 7.56, 11.8], [-2.99, 9.48, 13.02], [-2.99, 6.32, 13.71], [-2.99, 9.48, 14.94], [-1.49, 6.32, 14.94], [-1.49, 8.24, 14.94], [-4.48, 4.39, 14.94], [-2.99, 6.32, 16.18], [-2.99, 9.48, 16.87], [-2.99, 6.32, 18.1], [-4.48, 3.16, 18.1], [-4.48, 5.08, 18.1], [-1.49, 7.55, 18.1], [-2.99, 9.48, 19.34], [-2.99, 6.32, 20.03], [-3.01, 9.46, 21.3], [-1.52, 6.32, 21.25], [-1.5, 8.24, 21.2], [-4.51, 4.4, 21.24], [-2.98, 6.38, 22.51], [-3.07, 9.46, 23.2], [-2.95, 6.32, 24.49], [-4.56, 3.17, 24.44], [-4.49, 5.1, 24.28], [-1.41, 7.54, 24.45], [-5.96, 3.31, 25.68], [-8.95, 12.63, 7.3], [0.0, 3.15, 8.76], [-10.45, 6.31, 8.4], [-10.45, 8.28, 8.54], [1.5, 4.33, 8.52], [-8.96, 12.63, 9.82], [0.0, 3.16, 10.61], [-8.96, 12.63, 11.73], [-10.46, 9.47, 11.84], [1.49, 5.07, 11.81], [-10.46, 7.56, 11.8], [-0.0, 3.16, 13.02], [0.0, 0.0, 13.71], [-0.0, 3.16, 14.94], [-10.46, 6.32, 14.94], [-10.46, 8.24, 14.94], [1.49, 4.39, 14.94], [0.0, 0.0, 16.18], [-0.0, 3.16, 16.87], [0.0, 0.0, 18.1], [1.49, 3.16, 18.1], [1.49, 5.08, 18.1], [-10.46, 7.55, 18.1], [-0.0, 3.16, 19.34], [0.0, 0.0, 20.03], [0.03, 3.15, 21.29], [-10.47, 6.32, 21.24], [-10.44, 8.23, 21.22], [1.49, 4.4, 21.21], [2.95, 6.26, 22.48], [0.08, 3.15, 23.24], [-11.86, 6.46, 24.42], [1.37, 2.97, 24.81], [1.54, 5.15, 24.63], [-10.3, 7.59, 23.79], [-0.31, 3.54, 25.74], [0.01, 6.31, 7.3], [-2.98, 3.15, 8.76], [1.5, 6.31, 8.4], [-1.49, 1.96, 8.54], [-1.49, 4.33, 8.52], [0.0, 6.31, 9.82], [-2.99, 3.16, 10.61], [0.0, 6.31, 11.73], [-1.49, 3.15, 11.84], [-1.49, 5.07, 11.81], [-1.49, 1.24, 11.8], [-2.99, 3.16, 13.02], [-0.0, 6.32, 13.71], [-2.99, 3.16, 14.94], [1.49, 6.32, 14.94], [-1.49, 1.93, 14.94], [-1.49, 4.39, 14.94], [-0.0, 6.32, 16.18], [-2.99, 3.16, 16.87], [-0.0, 6.32, 18.1], [-1.49, 3.16, 18.1], [-1.49, 5.08, 18.1], [-1.49, 1.23, 18.1], [-2.99, 3.16, 19.34], [-0.0, 6.32, 20.03], [-3.0, 3.16, 21.23], [1.5, 6.31, 21.22], [-1.47, 1.93, 21.24], [-1.48, 4.39, 21.27], [0.03, 6.34, 22.41], [-3.05, 3.14, 23.08], [0.05, 6.3, 24.24], [-1.54, 3.23, 24.24], [-1.46, 5.14, 24.2], [-1.5, 1.28, 24.41], [-2.98, 3.2, 25.39], [-3.87, 9.51, 46.46], [1.26, 4.91, 46.4], [0.04, 6.67, 45.28], [-5.99, 9.59, 45.33], [-5.77, 3.25, 45.17], [-9.94, 10.35, 45.18], [-10.61, 8.7, 44.84], [-4.97, 4.84, 44.9], [-6.39, 7.38, 44.69], [-1.51, 2.03, 44.63], [-1.5, 8.51, 44.71], [-8.29, 9.98, 44.83], [-8.72, 7.34, 43.69], [-2.79, 4.05, 43.7], [-0.03, 1.97, 43.79], [-5.45, 6.22, 43.87], [1.56, 5.05, 43.7], [-3.9, 9.4, 43.71], [-0.99, 5.9, 43.05], [-6.07, 11.0, 43.11], [-11.21, 7.1, 42.81], [-4.03, 6.31, 42.9], [-6.64, 5.78, 42.58], [-0.39, 3.25, 42.56], [0.29, 4.9, 42.46], [-7.51, 4.23, 42.49], [-2.39, 7.84, 42.17], [-8.34, 11.11, 42.16], [-8.64, 8.46, 41.6], [-3.58, 3.39, 41.57], [1.16, 4.86, 40.99], [-3.95, 9.88, 41.01], [-5.11, 5.42, 40.48], [0.88, 2.2, 40.49], [-7.73, 8.36, 40.15], [-2.92, 2.71, 40.14], [-0.78, 7.45, 40.0], [-7.04, 10.01, 40.01], [-11.19, 6.16, 39.84], [-3.43, 6.94, 39.82], [-6.45, 7.34, 39.64], [-1.35, 2.31, 39.61], [1.25, 5.99, 38.84], [-4.72, 9.15, 38.84], [-2.05, 6.97, 38.82], [-7.4, 11.33, 38.85], [-3.5, 3.82, 38.85], [-8.93, 8.17, 38.83], [-5.98, 4.64, 38.03], [0.86, 3.35, 38.06], [-1.25, 5.83, 37.83], [-9.01, 5.04, 37.85], [-8.67, 10.85, 37.67], [-2.41, 8.29, 37.66], [-4.7, 3.62, 37.52], [-9.51, 9.27, 37.53], [-7.32, 6.57, 37.19], [-1.37, 3.47, 37.18], [1.33, 7.11, 36.65], [-5.53, 8.36, 36.65], [-3.79, 3.55, 36.07], [-8.88, 8.62, 36.07], [-7.09, 10.41, 35.53], [-1.09, 7.19, 35.54], [-0.75, 0.72, 35.2], [-4.9, 7.71, 35.19], [-5.74, 6.13, 35.05], [-0.05, 2.37, 35.06], [-1.22, 4.83, 34.89], [-8.39, 5.62, 34.88], [-8.43, 12.34, 34.69], [-3.33, 7.3, 34.66], [-3.71, 4.67, 33.89], [-9.69, 7.83, 33.89], [-7.01, 5.64, 33.87], [-0.42, 3.69, 33.9], [-5.48, 8.81, 33.9], [1.04, 6.85, 33.88], [-7.96, 9.64, 33.08], [-1.12, 8.34, 33.11], [-6.21, 4.51, 32.88], [0.96, 3.72, 32.9], [-1.69, 3.21, 32.72], [-7.38, 6.97, 32.71], [-6.68, 8.62, 32.57], [-2.53, 1.63, 32.58], [-9.3, 11.56, 32.24], [-3.35, 8.47, 32.23], [-3.7, 5.75, 31.67], [-10.36, 7.33, 31.52], [-5.77, 8.52, 31.12], [1.11, 7.26, 31.15], [-0.07, 2.82, 30.61], [-6.05, 5.83, 30.71], [-2.85, 5.72, 30.18], [-9.77, 6.56, 30.11], [-7.7, 11.34, 30.14], [-2.15, 7.36, 30.11], [-6.19, 3.57, 29.92], [1.6, 4.37, 29.89], [-1.53, 4.72, 29.68], [-8.21, 6.05, 29.55], [-5.63, 9.85, 29.11], [0.22, 6.56, 29.06], [-8.91, 10.68, 28.96], [-2.51, 8.68, 28.91], [-10.31, 7.51, 28.69], [-4.16, 5.59, 28.93], [-1.0, 1.89, 28.29], [-5.88, 6.49, 26.74], [-7.96, 9.36, 28.44], [-4.01, 2.32, 28.09], [-4.02, 8.2, 28.05], [-9.29, 11.9, 27.72], [0.25, 0.94, 27.59], [-4.28, 6.56, 27.39], [-2.29, 3.79, 27.45], [-8.17, 7.47, 27.15], [-11.02, 7.45, 26.02], [-2.94, 6.01, 26.47]], "relaxed_positions_A": [[-8.95, 6.31, 7.3], [-8.96, 9.47, 8.76], [-7.46, 6.31, 8.4], [-7.47, 8.28, 8.54], [-7.47, 10.65, 8.52], [-8.96, 6.31, 9.82], [-8.96, 9.48, 10.61], [-8.96, 6.31, 11.73], [-7.47, 9.47, 11.84], [-7.47, 11.39, 11.81], [-7.47, 7.56, 11.8], [-8.96, 9.48, 13.02], [-8.96, 6.32, 13.71], [-8.96, 9.48, 14.94], [-7.47, 6.32, 14.94], [-7.47, 8.24, 14.94], [-7.47, 10.71, 14.94], [-8.96, 6.32, 16.18], [-8.96, 9.48, 16.87], [-8.96, 6.32, 18.1], [-7.47, 9.48, 18.1], [-7.47, 11.4, 18.1], [-7.47, 7.55, 18.1], [-8.96, 9.48, 19.34], [-8.96, 6.32, 20.03], [-8.96, 9.49, 21.33], [-7.43, 6.3, 21.18], [-7.48, 8.24, 21.31], [-7.47, 10.72, 21.26], [-8.91, 6.14, 22.3], [-8.96, 9.57, 23.26], [-8.95, 6.29, 24.05], [-7.51, 9.57, 24.51], [-7.41, 11.48, 24.56], [-7.59, 7.52, 24.71], [-8.94, 9.37, 25.79], [-5.96, 6.31, 7.3], [-5.97, 9.47, 8.76], [-4.47, 6.31, 8.4], [-4.48, 8.28, 8.54], [-7.47, 4.33, 8.52], [-5.97, 6.31, 9.82], [-5.97, 9.48, 10.61], [-5.97, 6.31, 11.73], [-4.48, 9.47, 11.84], [-7.47, 5.07, 11.81], [-4.48, 7.56, 11.8], [-5.98, 9.48, 13.02], [-5.98, 6.32, 13.71], [-5.98, 9.48, 14.94], [-4.48, 6.32, 14.94], [-4.48, 8.24, 14.94], [-7.47, 4.39, 14.94], [-5.98, 6.32, 16.18], [-5.98, 9.48, 16.87], [-5.98, 6.32, 18.1], [-4.48, 9.48, 18.1], [-7.47, 5.08, 18.1], [-4.48, 7.55, 18.1], [-5.98, 9.48, 19.34], [-5.98, 6.32, 20.03], [-5.98, 9.48, 21.3], [-4.5, 6.31, 21.37], [-4.51, 8.23, 21.3], [-7.47, 4.38, 21.23], [-6.07, 6.33, 22.64], [-5.97, 9.54, 23.3], [-5.96, 6.25, 24.74], [-4.51, 9.46, 24.67], [-7.59, 5.13, 24.73], [-4.49, 7.53, 24.61], [-6.1, 9.46, 25.91], [-2.98, 6.31, 7.3], [-2.98, 9.47, 8.76], [-1.48, 6.31, 8.4], [-1.49, 8.28, 8.54], [-4.48, 4.33, 8.52], [-2.99, 6.31, 9.82], [-2.99, 9.48, 10.61], [-2.99, 6.31, 11.73], [-4.48, 3.15, 11.84], [-4.48, 5.07, 11.81], [-1.49, 7.56, 11.8], [-2.99, 9.48, 13.02], [-2.99, 6.32, 13.71], [-2.99, 9.48, 14.94], [-1.49, 6.32, 14.94], [-1.49, 8.24, 14.94], [-4.48, 4.39, 14.94], [-2.99, 6.32, 16.18], [-2.99, 9.48, 16.87], [-2.99, 6.32, 18.1], [-4.48, 3.16, 18.1], [-4.48, 5.08, 18.1], [-1.49, 7.55, 18.1], [-2.99, 9.48, 19.34], [-2.99, 6.32, 20.03], [-3.01, 9.46, 21.3], [-1.52, 6.32, 21.24], [-1.51, 8.24, 21.24], [-4.5, 4.4, 21.28], [-2.97, 6.36, 22.56], [-3.07, 9.45, 23.22], [-2.94, 6.3, 24.53], [-4.54, 3.15, 24.44], [-4.5, 5.09, 24.38], [-1.39, 7.51, 24.51], [-5.95, 3.26, 25.73], [-8.95, 12.63, 7.3], [0.0, 3.15, 8.76], [-10.45, 6.31, 8.4], [-10.45, 8.28, 8.54], [1.5, 4.33, 8.52], [-8.96, 12.63, 9.82], [0.0, 3.16, 10.61], [-8.96, 12.63, 11.73], [-10.46, 9.47, 11.84], [1.49, 5.07, 11.81], [-10.46, 7.56, 11.8], [0.0, 3.16, 13.02], [0.0, 0.0, 13.71], [0.0, 3.16, 14.94], [-10.46, 6.32, 14.94], [-10.46, 8.24, 14.94], [1.49, 4.39, 14.94], [0.0, 0.0, 16.18], [0.0, 3.16, 16.87], [0.0, 0.0, 18.1], [1.49, 3.16, 18.1], [1.49, 5.08, 18.1], [-10.46, 7.55, 18.1], [0.0, 3.16, 19.34], [0.0, 0.0, 20.03], [0.02, 3.16, 21.28], [-10.47, 6.33, 21.22], [-10.45, 8.24, 21.26], [1.49, 4.4, 21.24], [2.95, 6.26, 22.51], [0.08, 3.16, 23.26], [-11.84, 6.45, 24.45], [1.41, 2.97, 24.8], [1.55, 5.15, 24.72], [-10.3, 7.56, 23.83], [-0.28, 3.47, 25.79], [0.01, 6.31, 7.3], [-2.98, 3.15, 8.76], [1.5, 6.31, 8.4], [-1.49, 1.96, 8.54], [-1.49, 4.33, 8.52], [0.0, 6.31, 9.82], [-2.99, 3.16, 10.61], [0.0, 6.31, 11.73], [-1.49, 3.15, 11.84], [-1.49, 5.07, 11.81], [-1.49, 1.24, 11.8], [-2.99, 3.16, 13.02], [0.0, 6.32, 13.71], [-2.99, 3.16, 14.94], [1.49, 6.32, 14.94], [-1.49, 1.93, 14.94], [-1.49, 4.39, 14.94], [0.0, 6.32, 16.18], [-2.99, 3.16, 16.87], [0.0, 6.32, 18.1], [-1.49, 3.16, 18.1], [-1.49, 5.08, 18.1], [-1.49, 1.23, 18.1], [-2.99, 3.16, 19.34], [0.0, 6.32, 20.03], [-3.0, 3.16, 21.23], [1.51, 6.31, 21.21], [-1.47, 1.92, 21.27], [-1.48, 4.39, 21.3], [0.03, 6.32, 22.41], [-3.04, 3.11, 23.1], [0.07, 6.28, 24.22], [-1.52, 3.2, 24.26], [-1.44, 5.11, 24.31], [-1.49, 1.26, 24.47], [-2.97, 3.16, 25.43], [-3.89, 9.55, 46.45], [1.23, 4.95, 46.4], [0.02, 6.71, 45.27], [-6.02, 9.63, 45.32], [-5.8, 3.29, 45.16], [-9.97, 10.38, 45.17], [-10.63, 8.74, 44.84], [-4.99, 4.88, 44.89], [-6.42, 7.42, 44.68], [-1.53, 2.06, 44.62], [-1.52, 8.55, 44.7], [-8.32, 10.02, 44.82], [-8.75, 7.38, 43.68], [-2.81, 4.09, 43.69], [-0.05, 2.01, 43.78], [-5.47, 6.25, 43.86], [1.53, 5.09, 43.7], [-3.92, 9.44, 43.7], [-1.02, 5.94, 43.04], [-6.09, 11.04, 43.1], [-11.24, 7.14, 42.81], [-4.05, 6.35, 42.89], [-6.67, 5.82, 42.57], [-0.42, 3.29, 42.55], [0.26, 4.94, 42.45], [-7.53, 4.26, 42.48], [-2.42, 7.88, 42.16], [-8.36, 11.15, 42.15], [-8.67, 8.5, 41.59], [-3.61, 3.42, 41.57], [1.14, 4.89, 40.98], [-3.98, 9.92, 41.01], [-5.14, 5.46, 40.47], [0.86, 2.24, 40.48], [-7.75, 8.4, 40.14], [-2.94, 2.75, 40.14], [-0.8, 7.49, 39.99], [-7.06, 10.05, 40.0], [-11.21, 6.19, 39.83], [-3.45, 6.98, 39.82], [-6.48, 7.38, 39.63], [-1.37, 2.35, 39.6], [1.23, 6.03, 38.83], [-4.75, 9.19, 38.83], [-2.07, 7.01, 38.82], [-7.43, 11.37, 38.84], [-3.52, 3.85, 38.84], [-8.96, 8.21, 38.82], [-6.0, 4.68, 38.02], [0.84, 3.39, 38.05], [-1.27, 5.87, 37.82], [-9.03, 5.08, 37.84], [-8.7, 10.89, 37.67], [-2.43, 8.33, 37.65], [-4.72, 3.66, 37.51], [-9.54, 9.31, 37.52], [-7.35, 6.61, 37.19], [-1.39, 3.51, 37.18], [1.3, 7.15, 36.64], [-5.55, 8.4, 36.64], [-3.81, 3.59, 36.06], [-8.91, 8.66, 36.06], [-7.12, 10.45, 35.52], [-1.12, 7.23, 35.53], [-0.77, 0.76, 35.19], [-4.92, 7.74, 35.19], [-5.77, 6.17, 35.04], [-0.07, 2.41, 35.05], [-1.24, 4.87, 34.88], [-8.42, 5.66, 34.87], [-8.46, 12.37, 34.68], [-3.35, 7.34, 34.65], [-3.74, 4.71, 33.88], [-9.71, 7.87, 33.88], [-7.04, 5.68, 33.87], [-0.44, 3.73, 33.89], [-5.5, 8.85, 33.89], [1.01, 6.88, 33.87], [-7.98, 9.68, 33.07], [-1.14, 8.38, 33.11], [-6.24, 4.54, 32.87], [0.94, 3.76, 32.89], [-1.71, 3.25, 32.72], [-7.4, 7.01, 32.7], [-6.7, 8.66, 32.56], [-2.55, 1.67, 32.57], [-9.33, 11.6, 32.24], [-3.37, 8.51, 32.23], [-3.71, 5.8, 31.7], [-10.39, 7.33, 31.58], [-5.78, 8.57, 31.12], [1.1, 7.28, 31.16], [-0.08, 2.83, 30.59], [-6.05, 5.87, 30.68], [-2.85, 5.75, 30.21], [-9.78, 6.59, 30.15], [-7.69, 11.36, 30.17], [-2.15, 7.39, 30.16], [-6.2, 3.59, 29.96], [1.6, 4.39, 29.96], [-1.53, 4.74, 29.73], [-8.22, 6.09, 29.58], [-5.63, 9.9, 29.06], [0.23, 6.58, 29.05], [-8.92, 10.7, 29.01], [-2.51, 8.7, 28.94], [-10.35, 7.58, 28.77], [-4.15, 5.62, 28.97], [-1.02, 1.92, 28.32], [-5.91, 6.48, 26.82], [-7.98, 9.37, 28.49], [-4.0, 2.35, 28.15], [-4.03, 8.21, 28.1], [-9.32, 11.94, 27.8], [0.24, 0.97, 27.62], [-4.3, 6.58, 27.42], [-2.3, 3.82, 27.46], [-8.21, 7.5, 27.17], [-10.97, 7.41, 26.08], [-2.94, 6.04, 26.52]], "largest_force_eV_per_A": 0.053}, "notes_on_the_results": {"warnings": ["The joined cell has rearranged, moving an atom of O in SrGeO₃ by 1.5 Å, and another search could end elsewhere."]}, "run_times": ["structure search with the learned potential PET-MAD and D3 (300 atoms): 948 s on 16 vCPUs (AMD EPYC).", "r²SCAN+rVV10 potentials and edges of a bulk crystal in our DFT code, 2 runs (6 to 30 atoms): 4 to 19 s each on 16 vCPUs (AMD EPYC).", "HSE06 band edges of a bulk crystal in our DFT code (6 atoms): 4 s on 16 vCPUs (AMD EPYC).", "HSE06 band edges of a bulk crystal in our DFT code (30 atoms): 25 s on 60 vCPUs (Intel Xeon).", "r²SCAN+rVV10 relaxation of a slab in our DFT code, 3 runs (120 to 300 atoms): 31 to 878 s each on 16 vCPUs (AMD EPYC).", "r²SCAN+rVV10 single point of a slab in our DFT code, 3 runs (120 to 300 atoms): 46 to 295 s each on 16 vCPUs (AMD EPYC)."]}